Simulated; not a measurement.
{"material": "amorphous Sr₄₉Si₄₁Y₁₀ oxide", "family": "silicate, aluminate and oxynitride glasses", "design": {"Al": 0, "Mg": 0, "Sr": 49, "La": 0, "Y": 10, "Sc": 0, "Ta": 0, "Ti": 0, "nitrogen": 0}, "nominal_atomic_percent": {"Sr": 19.92, "Si": 16.67, "Y": 4.07, "O": 59.35}, "method": "One small cell of this glass, which a learned potential quenched from the melt. r²SCAN in the DFT code relaxed the atoms without spin, in a cell whose volume the potential had set, and HSE06 was run on the result. A gap lies between a cell's highest filled and lowest empty levels at Γ, so tail and defect states count. The formation energy is from the elements' crystals and O₂ and N₂ molecules, with no correction. The quench is many orders of magnitude faster than any real melt's, and the glass has no hydrogen or pores, so a deposited film may be denser or lighter. This composition may crystallise or unmix when it is really melted.", "check_against_measurements": "None of these values has been checked against measurements.", "atoms_in_the_cell": {"O": 48, "Si": 13, "Sr": 16, "Y": 4}, "shows_crystalline_order": false, "formation_energy_ev_per_atom": -3.263, "r2scan_gap_ev": 4.315, "hse06_gap_ev": 5.34, "relaxation": {"converged": true, "steps": 8, "energy_change_ev": -0.099, "largest_force_left_ev_per_angstrom": 0.035}, "structure_from_the_learned_potential": {"cubic_cell_side_angstrom": 10.747, "positions_angstrom": {"O": [[5.562, 10.725, 8.146], [2.157, 8.768, 4.772], [0.804, 3.261, 3.218], [2.221, 1.108, 3.581], [0.386, 1.274, 9.097], [10.6, 9.889, 2.691], [3.565, 10.019, 6.661], [1.54, 5.771, 3.945], [7.228, 7.138, 4.611], [10.045, 4.863, 0.046], [9.671, 6.581, 8.135], [8.222, 9.646, 5.288], [8.445, 0.687, 2.665], [3.263, 10.372, 1.066], [8.154, 8.792, 2.732], [5.456, 5.147, 4.402], [8.314, 5.621, 1.886], [1.58, 8.2, 7.253], [2.766, 7.947, 1.771], [7.379, 8.027, 8.44], [7.018, 2.96, 2.653], [3.125, 1.208, 8.482], [5.01, 5.608, 0.389], [5.905, 0.724, 3.516], [8.989, 2.706, 9.151], [4.947, 7.551, 3.461], [0.834, 4.005, 8.184], [4.935, 3.598, 9.543], [7.595, 3.443, 6.243], [9.8, 7.7, 4.58], [1.381, 1.895, 1.054], [3.794, 5.85, 8.623], [9.18, 10.021, 0.491], [10.665, 7.064, 1.311], [2.56, 4.628, 10.607], [8.472, 6.976, 10.515], [7.512, 5.265, 8.666], [4.646, 1.767, 6.403], [8.766, 0.147, 8.148], [10.073, 2.022, 6.832], [2.522, 8.608, 9.958], [4.945, 6.986, 6.166], [6.476, 1.192, 0.825], [2.129, 3.722, 5.495], [1.013, 10.678, 6.315], [3.381, 3.108, 2.254], [10.29, 4.449, 5.228], [5.031, 8.649, 0.143]], "Si": [[4.237, 0.601, 7.464], [2.0, 2.297, 2.517], [8.21, 6.722, 8.889], [3.444, 8.833, 0.537], [0.967, 4.325, 4.486], [5.59, 6.758, 4.706], [2.048, 9.422, 6.271], [6.913, 1.362, 2.395], [9.094, 10.02, 2.078], [8.338, 8.347, 4.348], [4.069, 4.928, 9.971], [9.44, 6.131, 0.852], [9.678, 1.453, 8.345]], "Sr": [[7.203, 10.174, 9.892], [4.784, 8.203, 8.353], [9.77, 8.829, 7.069], [7.16, 0.915, 6.225], [2.613, 6.202, 6.252], [8.044, 4.621, 4.075], [0.886, 10.385, 0.132], [5.673, 4.408, 7.315], [1.226, 6.617, 9.515], [4.719, 2.785, 4.213], [7.277, 3.766, 0.09], [4.086, 1.679, 0.076], [6.471, 7.273, 1.495], [3.472, 5.605, 2.267], [3.908, 9.895, 3.423], [10.61, 0.918, 4.39]], "Y": [[1.593, 2.185, 7.176], [0.798, 7.832, 3.197], [9.358, 4.236, 7.35], [0.647, 3.325, 10.24]]}}, "structure_relaxed_by_dft": {"cubic_cell_side_angstrom": 10.747, "positions_angstrom": {"O": [[5.528, 0.0, 8.218], [2.154, 8.736, 4.809], [0.78, 3.243, 3.241], [2.206, 1.089, 3.578], [0.393, 1.271, 9.115], [10.577, 9.879, 2.697], [3.55, 10.016, 6.694], [1.546, 5.753, 3.944], [7.238, 7.145, 4.657], [10.091, 4.917, 10.744], [9.686, 6.615, 8.146], [8.209, 9.669, 5.308], [8.437, 0.686, 2.649], [3.253, 10.404, 1.029], [8.124, 8.796, 2.762], [5.522, 5.107, 4.485], [8.336, 5.59, 1.874], [1.59, 8.186, 7.276], [2.755, 8.001, 1.798], [7.375, 8.025, 8.423], [7.006, 2.946, 2.687], [3.14, 1.298, 8.423], [5.017, 5.602, 0.372], [5.841, 0.687, 3.369], [9.017, 2.724, 9.156], [4.943, 7.472, 3.446], [0.854, 4.011, 8.187], [4.965, 3.613, 9.495], [7.611, 3.454, 6.245], [9.797, 7.728, 4.596], [1.384, 1.905, 1.063], [3.798, 5.859, 8.61], [9.129, 9.962, 0.51], [10.646, 7.087, 1.326], [2.589, 4.595, 10.577], [8.458, 6.973, 10.515], [7.543, 5.275, 8.633], [4.739, 1.695, 6.348], [8.766, 0.148, 8.211], [10.05, 2.001, 6.848], [2.504, 8.596, 9.976], [4.943, 6.99, 6.163], [6.521, 1.247, 0.76], [2.13, 3.709, 5.499], [0.994, 10.651, 6.334], [3.359, 3.127, 2.297], [10.305, 4.473, 5.258], [5.016, 8.648, 0.156]], "Si": [[4.248, 0.615, 7.455], [1.992, 2.292, 2.529], [8.22, 6.736, 8.885], [3.431, 8.858, 0.535], [0.97, 4.315, 4.499], [5.602, 6.729, 4.713], [2.042, 9.411, 6.295], [6.907, 1.365, 2.347], [9.07, 10.001, 2.09], [8.33, 8.365, 4.371], [4.092, 4.925, 9.94], [9.443, 6.138, 0.841], [9.687, 1.45, 8.375]], "Sr": [[7.164, 10.128, 9.915], [4.762, 8.198, 8.353], [9.751, 8.847, 7.074], [7.19, 0.947, 6.305], [2.617, 6.228, 6.217], [8.073, 4.609, 4.074], [0.858, 10.379, 0.186], [5.698, 4.476, 7.25], [1.237, 6.595, 9.456], [4.769, 2.762, 4.185], [7.259, 3.773, 0.057], [4.094, 1.692, 0.054], [6.471, 7.256, 1.471], [3.436, 5.622, 2.222], [3.891, 9.873, 3.419], [10.61, 0.883, 4.396]], "Y": [[1.568, 2.211, 7.166], [0.792, 7.828, 3.201], [9.349, 4.24, 7.367], [0.642, 3.325, 10.242]]}}, "run_times": ["a learned potential's quench at 7 K/ps in LAMMPS, 4 melts to a run, 4 runs (401 atoms): 2,297 to 4,951 s each on 4 vCPUs (AMD EPYC, Intel Xeon).", "a learned potential's quench of 6 small cells in LAMMPS (81 atoms): 337 s on 4 vCPUs (AMD EPYC).", "r²SCAN relaxation, 6 runs (79 to 81 atoms): 30 to 69 s each on 16 vCPUs (AMD EPYC, Intel Xeon).", "r²SCAN single point, 6 runs (79 to 81 atoms): 7 to 24 s each on 16 vCPUs (AMD EPYC, Intel Xeon).", "HSE06 single point, 6 runs (79 to 81 atoms): 25 to 35 s each on 16 vCPUs (Intel Xeon)."]}